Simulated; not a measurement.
{"formula": "Fr5OsO6", "space_group": "C2/m", "property": "magnetic ground state among collinear orders", "method": {"name": "r²SCAN", "program": "dft", "known_error": "On insulators without a U in our tests, it told rightly whether a magnet has a net moment or is an antiferromagnet in 124 of 135, missed measured ordered moments by 0.4 μB on average, and gave an order to 9 of 22 that really have none."}, "notes": ["The moments are spins alone, and a site's is that within a sphere whose radius is about 0.4 of its atom's shortest bond. That holds only a third to three quarters of a 4d or 5d ion's spin.", "A label such as O1 counts that element's sites, in the structure's order.", "The values with spin–orbit coupling rest on a further run, with no atom moved and the spins started along c. All the others leave it out.", "Nearly all the compounds of Fr from which the hull is built are copies of like elements' compounds, so a missing competing phase is likelier than usual.", "The magnetic orders were compared without spin–orbit coupling, which is strong on Os, and can change which is lowest."], "caution": "Some of these results are doubtful; see the notes after them.", "structure": {"cell": {"a": 7.086, "b": 12.4, "c": 6.827, "beta": 109.81}, "sites": [["Fr", "2a", 0, 0, 0], ["Fr", "4g", 0, 0.34, 0], ["Fr", "4h", 0, 0.1679, 0.5], ["Os", "2d", 0, 0.5, 0.5], ["O", "4i", 0.3376, 0, 0.6796], ["O", "8j", 0.1666, 0.3922, 0.6692]], "relaxed_in": "r²SCAN", "starting_structure": "a guess, made by putting other elements into another crystal's structure, with its cell estimated from like compounds, by learned potentials and a fit to DFT's volumes"}, "values": {"magnetic_order": "ferromagnetic", "kind_of_order_is_decided_in_this_method": true, "net_moment_μB_per_formula_unit": 1.0, "magnetisation_T": 0.041, "site_moments_μB": {"Os": 0.4, "O1": 0.07, "O2": [0.08, -0.02]}, "with_spin_orbit": {"sizes_of_spin_moments_μB": {"Os": 0.37}, "net_spin_moment_μB_per_formula_unit": 0.93}, "without_it_on_the_same_k_points": {"sizes_of_spin_moments_μB": {"Os": 0.4}, "net_spin_moment_μB_per_formula_unit": 1.0}, "list_of_orders_from_another_structure_or_filling": [{"order": "parallel spins", "energy_meV_per_magnetic_atom": 0}, {"order": "spins opposed in all of the Os–Os pairs at 6.82 Å, all at 7.08 Å and half at 7.14 Å", "energy_meV_per_magnetic_atom": 4.5}, {"order": "spins opposed in none of the Os–Os pairs at 6.82 Å, none at 7.08 Å and all at 7.14 Å", "energy_meV_per_magnetic_atom": 6.7}, {"order": "spins opposed in all of the Os–Os pairs at 6.82 Å, none at 7.08 Å and none at 7.14 Å", "energy_meV_per_magnetic_atom": 7.0}]}, "ground_state": {"method": "r²SCAN", "program": "dft", "energy_above_hull_meV_per_atom": 11}, "notes_on_the_results": {"notes": ["By their coarse meshes of k-points, the list's energies can be several meV off.", "The runs in the list of orders had another structure, spin state or filling of the orbitals than the ground state, so their energies don't measure the coupling of its spins.", "This is the lowest state found from eight collinear starts. The list's distances and energies, per Os, are from rougher runs with fewer k-points, on the structure to which parallel spins first relaxed. With the two compared states relaxed and with the full k-points, the best other state lies 7.2 meV per Os higher. The list leaves out further states, from +8.5 up.", "Parallel spins gain 28 meV per Os by a distortion that changes the crystal's symmetry, to which an opposed order led, and the comparison allows for that.", "A distortion to a lower symmetry strains the crystal by up to 0.6% and shifts atoms by up to 0.02 Å, which is averaged out in the structure that is given. Before that averaging, Os has 6 O (2 at 1.86, 2 at 1.93 and 2 at 1.95 Å).", "Without a U, the gap in r²SCAN of a compound with moments on an open d shell can be several times too narrow."]}}